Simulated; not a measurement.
{"formula": "La2Pt2Ge", "space_group": "Immm", "property": "Bader charges", "method": {"name": "r²SCAN, with Bader's analysis of the density", "program": "our DFT code", "known_error": "In our tests on over 100 crystals, our DFT code's and VASP's mean charges of an element differed by 0.01 e in the median, and by about 0.3 e at most, in perchlorates, where our DFT code's match a calculation with all the electrons."}, "notes": ["A Bader charge is not an oxidation state: in a salt it's usually smaller, and in an alloy it also counts how the atoms share the space.", "Our own script averages the atoms' charges, and gives any maximum of the density on a bond between two like atoms of a non-metal or metalloid to those atoms.", "Electrons between the atoms, as in an electride, count as an atom's unless the density has a maximum there.", "The values leave out spin–orbit coupling."], "structure": {"cell": {"a": 4.59, "b": 5.697, "c": 8.698}, "sites": [["La", "4i", 0, 0, 0.3005], ["Pt", "4g", 0, 0.2606, 0], ["Ge", "2b", 0, 0.5, 0.5]], "relaxed_in": "r²SCAN", "starting_structure": "a guess, made by putting other elements into a known structure and scaling its cell"}, "values": {"mean_charges_e": {"La": 1.49, "Pt": -1.18, "Ge": -0.62}, "mean_basin_volumes_Å3": {"La": 21.4, "Pt": 23.9, "Ge": 23.0}}, "ground_state": {"method": "r²SCAN", "program": "our DFT code", "energy_above_hull_meV_per_atom": 101, "magnetic_order": "none"}, "run_times": {"this_property": ["Our DFT code, r²SCAN single point with Bader charges (5 atoms, 864 k-points): 20 s on 4 vCPUs (AMD EPYC)."]}}